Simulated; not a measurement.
{"material": "R-3m CuInO₂(11-20) on P4₂/mnm Bi₂MgO₆(110)", "family": "junctions of semiconductors and insulators", "design": {"substrate": "Bi2MgO6", "film": "CuInO2", "fit": 1}, "method": "One abrupt interface between two stoichiometric slabs in vacuum, at 0 K, with the film strained to the substrate. Indices are on the axes of each space group's standard setting. Each crystal was relaxed beforehand in r²SCAN+rVV10 in VASP. The learned potential PET-MAD ranked its faces and endings, and with D3 chose the arrangement, and but for magnetic metals and some other magnets set the film's thinning and inner displacements and each slab's far face, which DFT holds as they are. r²SCAN+rVV10 in our DFT code (PAW, 480 eV, dipole correction) relaxed up to 6 Å on each side of the interface, and the same atoms of each slab alone, for up to three pairs of endings. The values are those of the pair with the highest work of separation less the cost of its two cuts, which is the potential's less what the bare slabs gain in DFT. Band edges are those of the unstrained bulk crystals in HSE06, plus any spin–orbit shift from r²SCAN in VASP, lined up by the atoms' potentials in each slab's middle, and followed to the interface along any field there.", "check_against_measurements": {"summary": "The valence offsets were compared with published measurements on 103 pairs, whatever face was measured, and the conduction offsets on 40, many of them derived from measured gaps. They were 0.91 and 0.93 eV off (root mean square). Half of the valence offsets were within 0.38 eV, but 19 missed by over 1 eV, and the worst by 3.9 eV. Sorted afterwards, those with a face that is said to be made neutral by a partly filled plane, or with a warning of a field, did no better than predicting no change, and those with a gap of over 6 eV were about 1.2 eV off. The work and the dipole are unchecked. About a fifth of the library was added after this comparison: most of its magnets, ordered alloys and semimetals, every crystal of over 24 atoms, and those with Pr, Nd or a noble gas.", "properties": {"valence offset": {"bar": "missed, with a mean error in a change of 0.92 eV, against a bar of 0.35 and 1.76 for predicting no change", "least_change_taken_as_resolved": "0.95 eV"}, "conduction offset": {"bar": "missed, with a mean error in a change of 0.70 eV, against a bar of 0.35 and 1.42 for predicting no change", "least_change_taken_as_resolved": "0.95 eV"}}}, "known_limit": "Our DFT code often warns that a k-mesh, which is shifted off Γ, lacks the crystal's symmetry. For 107 bulk crystals with that warning, the HSE06 gaps were within 0.1 eV of VASP's. Its effect on the slabs is untested.", "warnings": ["Spin–orbit coupling may close or invert Bi₂MgO₆'s gap, which these edges don't allow for, so they may be out by a few tenths of an eV.", "Nothing tests how far the two crystals would react in time, or whether this interface could be grown. Other faces, endings or oxygen contents can give very different values."], "caution": "Some of these results are doubtful; see the notes after them.", "substrate": {"formula": "Bi2MgO6", "space_group": "P4_2/mnm", "lattice_lengths_A": [4.826, 4.826, 9.764], "face": "(110)", "cells_in_the_ending": 1, "outer_planes_before_relaxing": "O₃, Bi₄Mg₂O₆ at 1.4 Å, O₃ at 2.7 Å", "on_the_relaxed_bare_face": "each element's outermost atom lies at a depth of 0.0 Å for O, 1.3 Å for Bi and 1.3 Å for Mg", "hse06_gap_eV": 1.07, "r2scan_rvv10_gap_without_spin_orbit_coupling_eV": 0.1, "spin_orbit_coupling_included": true, "bare_ionisation_energy_eV": 8.86, "bare_electron_affinity_eV": 7.79}, "film": {"formula": "CuInO2", "space_group": "R-3m", "lattice_lengths_A": [3.299, 3.299, 17.358], "face": "(11-20)", "cells_in_the_ending": 1, "outer_planes_before_relaxing": "CuInO₂, CuInO₂ at 1.6 Å", "on_the_relaxed_bare_face": "each element's outermost atom lies at a depth of 0.0 Å for O, 0.1 Å for Cu and 0.2 Å for In", "note": "The lattice lengths are the unstrained crystal's, and the bare levels the strained film's.", "hse06_gap_eV": 1.69, "r2scan_rvv10_gap_without_spin_orbit_coupling_eV": 0.66, "spin_orbit_coupling_included": true, "bare_ionisation_energy_eV": 5.42, "bare_electron_affinity_eV": 3.73}, "fit": "2 cells of CuInO₂(11-20) on 1 of Bi₂MgO₆(110), with [2-201] along [1-10], in 66.6 Å² and 238 atoms; the film is strained by +4.3% and −3.4% in the plane and +0.5% along its normal", "values": {"valence_offset_eV": 0.77, "conduction_offset_eV": 1.39, "work_of_separation_J_per_m2": 2.11, "shortest_distance_across_A": 1.83, "interface_dipole_eV": -2.67, "alignment": "staggered (type II), with the lower conduction edge in Bi₂MgO₆ and the higher valence edge in CuInO₂"}, "standard_errors": {"valence_offset_eV": 0.2, "conduction_offset_eV": 0.2, "interface_dipole_eV": 0.2}, "definitions": {"valence_offset_eV": "The film's valence edge less the substrate's.", "conduction_offset_eV": "The film's conduction edge less the substrate's.", "work_of_separation_J_per_m2": "The energy to part the interface into two relaxed slabs, with the film still strained.", "shortest_distance_across_A": "The shortest distance between an atom of the substrate and one of the film.", "interface_dipole_eV": "How far joining raises the film's levels against the substrate's, from where a common vacuum level puts them.", "standard_errors": "Rough allowances for tied endings, a field in a slab, charge in r²SCAN's bands or a semimetal's gap on the k-mesh. They aren't statistical, and leave out the method's own error."}, "search": ["the learned potential PET-MAD, with D3's dispersion, relaxed 32 placings, and has a work of separation of 2.18 J/m² for this one", "Bi₂MgO₆ ends, before relaxing and in one cell of its face, in O₃, Bi₄Mg₂O₆ at 1.4 Å, O₃ at 2.7 Å", "CuInO₂ ends, before relaxing and in one cell of its face, in CuInO₂, CuInO₂ at 1.6 Å"], "other_endings": [], "bonding": "shortest distance across 1.83 Å (Cu–O, the film's atom first); contacts within 1.17 times their covalent radii and 0.7 Å of both atoms' shortest: Cu–O 4.5 per nm² at 1.83–2.11 Å, In–O 9.0 per nm² at 2.10–2.25 Å, O–Bi 1.5 per nm² at 2.31 Å", "structure": {"cell_A": [[6.825, 0.0, 0.0], [0.0, 9.764, 0.0], [0.0, 0.0, 60.48]], "symbols": "O O O Bi Bi Bi Bi Mg Mg O O O O O O O O O O O O Bi Bi Bi Bi Mg Mg O O O O O O O O O O O O Bi Bi Bi Bi Mg Mg O O O O O O O O O O O O Bi Bi Bi Bi Mg Mg O O O O O O O O O O O O Bi Bi Bi Bi Mg Mg O O O O O O O O O O O O Bi Bi Bi Bi Mg Mg O O O O O O O O O O O O Bi Bi Bi Bi Mg Mg O O O O O O O O O Cu In O O Cu In O O Cu In O O Cu In O O Cu In O O Cu In O O Cu In O O Cu In O O Cu In O O Cu In O O Cu In O O Cu In O O Cu In O O Cu In O O Cu In O O Cu In O O Cu In O O Cu In O O Cu In O O Cu In O O Cu In O O Cu In O O Cu In O O Cu In O O Cu In O O Cu In O O Cu In O O Cu In O O", "substrate_atoms": 126, "positions_from_the_learned_potential_A": [[3.41, 0.0, 7.37], [3.39, 3.24, 7.48], [3.41, 6.52, 7.48], [0.01, 3.23, 8.91], [6.82, 6.54, 8.91], [3.41, 8.13, 8.66], [3.42, 1.64, 8.66], [6.82, 0.0, 8.93], [3.41, 4.88, 8.66], [5.52, 4.88, 8.55], [1.31, 4.89, 8.55], [5.57, 8.17, 8.65], [1.26, 1.6, 8.66], [1.26, 8.17, 8.66], [5.57, 1.6, 8.64], [3.41, 6.51, 10.11], [3.41, 3.24, 10.11], [3.42, 9.76, 10.06], [6.82, 9.76, 10.91], [6.82, 3.29, 10.93], [6.82, 6.48, 10.93], [3.41, 3.26, 12.21], [3.41, 6.51, 12.21], [6.82, 8.14, 12.28], [0.0, 1.62, 12.28], [3.41, 9.76, 12.17], [6.82, 4.88, 12.27], [2.06, 4.88, 12.23], [4.77, 4.88, 12.23], [2.09, 8.16, 12.21], [4.74, 1.6, 12.21], [4.74, 8.16, 12.22], [2.09, 1.6, 12.21], [0.0, 6.49, 13.54], [0.0, 3.27, 13.54], [0.0, 0.0, 13.58], [3.41, 0.0, 14.29], [3.41, 3.27, 14.33], [3.41, 6.49, 14.33], [0.0, 3.25, 15.64], [0.0, 6.51, 15.64], [3.41, 8.14, 15.64], [3.41, 1.63, 15.64], [0.0, 0.0, 15.64], [3.41, 4.88, 15.64], [5.47, 4.88, 15.64], [1.35, 4.88, 15.64], [5.51, 8.15, 15.64], [1.31, 1.61, 15.64], [1.31, 8.15, 15.64], [5.51, 1.61, 15.64], [3.41, 6.49, 16.95], [3.41, 3.27, 16.95], [3.41, 0.0, 16.99], [0.0, 0.0, 17.7], [0.0, 3.27, 17.74], [0.0, 6.49, 17.74], [3.41, 3.25, 19.05], [3.41, 6.51, 19.05], [0.0, 8.14, 19.05], [0.0, 1.63, 19.05], [3.41, 0.0, 19.05], [0.0, 4.88, 19.05], [2.06, 4.88, 19.05], [4.76, 4.88, 19.05], [2.1, 8.15, 19.05], [4.72, 1.61, 19.05], [4.72, 8.15, 19.05], [2.1, 1.61, 19.05], [0.0, 6.49, 20.36], [0.0, 3.27, 20.36], [0.0, 0.0, 20.4], [3.41, 0.0, 21.12], [3.41, 3.27, 21.15], [3.41, 6.49, 21.15], [0.0, 3.25, 22.47], [0.0, 6.51, 22.47], [3.41, 8.14, 22.47], [3.41, 1.63, 22.47], [0.0, 0.0, 22.47], [3.41, 4.88, 22.47], [5.47, 4.88, 22.47], [1.35, 4.88, 22.47], [5.51, 8.15, 22.47], [1.31, 1.61, 22.47], [1.31, 8.15, 22.47], [5.51, 1.61, 22.47], [3.41, 6.49, 23.78], [3.41, 3.27, 23.78], [3.41, 0.0, 23.82], [0.0, 0.0, 24.53], [0.0, 3.27, 24.57], [0.0, 6.49, 24.57], [3.43, 3.26, 25.83], [3.4, 6.52, 25.87], [0.0, 8.13, 25.86], [0.01, 1.62, 25.84], [3.42, 0.01, 25.85], [0.0, 4.9, 25.86], [2.07, 4.89, 25.96], [4.76, 4.92, 25.97], [2.1, 8.15, 25.96], [4.74, 1.62, 25.92], [4.72, 8.13, 26.01], [2.11, 1.63, 25.95], [0.04, 6.52, 27.27], [6.82, 3.3, 27.18], [0.02, 9.75, 27.22], [3.42, 0.01, 27.93], [3.47, 3.32, 27.93], [3.31, 6.51, 28.18], [6.8, 3.13, 29.22], [0.11, 6.55, 29.35], [3.53, 8.24, 29.32], [3.39, 1.7, 29.19], [6.8, 0.04, 29.25], [3.4, 4.8, 29.24], [5.42, 4.73, 29.63], [1.44, 4.55, 29.54], [5.56, 8.25, 29.54], [1.3, 1.55, 29.33], [1.46, 8.39, 29.79], [5.5, 1.57, 29.27], [3.13, 5.48, 31.29], [3.39, 3.06, 30.71], [3.51, 0.26, 30.66], [3.44, 1.78, 53.02], [3.45, 6.66, 52.96], [5.28, 5.76, 53.11], [5.03, 2.67, 53.1], [1.74, 4.22, 51.32], [5.15, 4.22, 51.57], [0.27, 3.21, 51.39], [3.21, 5.22, 51.39], [3.45, 1.78, 49.82], [3.45, 6.66, 49.78], [5.4, 5.6, 49.82], [4.91, 2.84, 49.82], [1.74, 4.22, 48.16], [5.15, 4.22, 48.16], [0.28, 3.16, 48.16], [3.2, 5.28, 48.16], [3.44, 1.78, 46.51], [3.45, 6.66, 46.51], [5.39, 5.61, 46.51], [4.91, 2.83, 46.51], [1.74, 4.22, 44.85], [5.15, 4.22, 44.85], [0.28, 3.16, 44.85], [3.2, 5.28, 44.85], [3.44, 1.78, 43.19], [3.45, 6.66, 43.19], [5.39, 5.61, 43.19], [4.91, 2.83, 43.19], [1.74, 4.22, 41.53], [5.15, 4.22, 41.54], [0.28, 3.16, 41.53], [3.2, 5.28, 41.53], [3.44, 1.78, 39.88], [3.45, 6.66, 39.88], [5.39, 5.61, 39.88], [4.91, 2.83, 39.88], [1.74, 4.22, 38.22], [5.15, 4.22, 38.22], [0.28, 3.16, 38.22], [3.2, 5.28, 38.22], [3.44, 1.78, 36.56], [3.45, 6.66, 36.56], [5.39, 5.61, 36.56], [4.91, 2.83, 36.56], [1.75, 4.19, 34.86], [5.2, 4.23, 34.91], [0.29, 3.12, 34.91], [3.24, 5.19, 35.03], [3.46, 1.78, 33.45], [3.17, 6.5, 33.22], [5.24, 5.6, 33.22], [4.93, 2.8, 33.35], [5.2, 8.97, 31.92], [4.88, 4.15, 31.68], [0.1, 3.31, 31.5], [1.33, 5.13, 33.17], [0.03, 6.66, 53.02], [0.03, 1.78, 52.96], [1.86, 0.88, 53.11], [1.62, 7.55, 53.1], [5.15, 9.1, 51.32], [1.74, 9.1, 51.57], [3.68, 8.1, 51.39], [6.62, 0.34, 51.39], [0.03, 6.66, 49.82], [0.04, 1.78, 49.78], [1.99, 0.72, 49.82], [1.49, 7.72, 49.82], [5.15, 9.11, 48.16], [1.74, 9.1, 48.16], [3.69, 8.05, 48.16], [6.61, 0.39, 48.16], [0.03, 6.67, 46.51], [0.03, 1.78, 46.51], [1.98, 0.72, 46.51], [1.49, 7.72, 46.51], [5.15, 9.11, 44.85], [1.74, 9.1, 44.85], [3.69, 8.05, 44.85], [6.61, 0.39, 44.85], [0.03, 6.67, 43.19], [0.03, 1.78, 43.19], [1.98, 0.72, 43.19], [1.49, 7.72, 43.19], [5.15, 9.11, 41.53], [1.74, 9.1, 41.54], [3.69, 8.05, 41.53], [6.61, 0.39, 41.53], [0.03, 6.67, 39.88], [0.03, 1.78, 39.88], [1.98, 0.72, 39.88], [1.49, 7.72, 39.88], [5.15, 9.11, 38.22], [1.74, 9.1, 38.22], [3.69, 8.05, 38.22], [6.61, 0.39, 38.22], [0.03, 6.67, 36.56], [0.03, 1.78, 36.56], [1.98, 0.72, 36.56], [1.49, 7.72, 36.56], [5.08, 9.07, 34.81], [1.67, 9.11, 34.93], [3.61, 8.0, 34.87], [6.54, 0.38, 34.93], [6.77, 6.63, 33.19], [6.81, 1.77, 33.14], [1.95, 0.84, 33.41], [1.33, 7.8, 33.29], [1.59, 4.48, 31.46], [1.84, 9.22, 31.76], [3.69, 7.94, 31.77], [6.7, 0.25, 31.66]], "relaxed_positions_A": [[3.41, 0.0, 7.37], [3.39, 3.24, 7.48], [3.41, 6.52, 7.48], [0.01, 3.23, 8.91], [6.82, 6.54, 8.91], [3.41, 8.13, 8.66], [3.42, 1.64, 8.66], [6.82, 0.0, 8.93], [3.41, 4.88, 8.66], [5.52, 4.88, 8.55], [1.31, 4.89, 8.55], [5.57, 8.17, 8.65], [1.26, 1.6, 8.66], [1.26, 8.17, 8.66], [5.57, 1.6, 8.64], [3.41, 6.51, 10.11], [3.41, 3.24, 10.11], [3.42, 9.76, 10.06], [6.82, 9.76, 10.91], [6.82, 3.29, 10.93], [6.82, 6.48, 10.93], [3.41, 3.26, 12.21], [3.41, 6.51, 12.21], [6.82, 8.14, 12.28], [0.0, 1.62, 12.28], [3.41, 9.76, 12.17], [6.82, 4.88, 12.27], [2.06, 4.88, 12.23], [4.77, 4.88, 12.23], [2.09, 8.16, 12.21], [4.74, 1.6, 12.21], [4.74, 8.16, 12.22], [2.09, 1.6, 12.21], [0.0, 6.49, 13.54], [0.0, 3.27, 13.54], [0.0, 0.0, 13.58], [3.41, 0.0, 14.29], [3.41, 3.27, 14.33], [3.41, 6.49, 14.33], [0.0, 3.25, 15.64], [0.0, 6.51, 15.64], [3.41, 8.14, 15.64], [3.41, 1.63, 15.64], [0.0, 0.0, 15.64], [3.41, 4.88, 15.64], [5.47, 4.88, 15.64], [1.35, 4.88, 15.64], [5.51, 8.15, 15.64], [1.31, 1.61, 15.64], [1.31, 8.15, 15.64], [5.51, 1.61, 15.64], [3.41, 6.49, 16.95], [3.41, 3.27, 16.95], [3.41, 0.0, 16.99], [0.0, 0.0, 17.7], [0.0, 3.27, 17.74], [0.0, 6.49, 17.74], [3.41, 3.25, 19.05], [3.41, 6.51, 19.05], [0.0, 8.14, 19.05], [0.0, 1.63, 19.05], [3.41, 0.0, 19.05], [0.0, 4.88, 19.05], [2.06, 4.88, 19.05], [4.76, 4.88, 19.05], [2.1, 8.15, 19.05], [4.72, 1.61, 19.05], [4.72, 8.15, 19.05], [2.1, 1.61, 19.05], [0.0, 6.49, 20.36], [0.0, 3.27, 20.36], [0.0, 0.0, 20.4], [3.41, 0.0, 21.12], [3.41, 3.27, 21.15], [3.41, 6.49, 21.15], [0.0, 3.25, 22.47], [0.0, 6.51, 22.47], [3.41, 8.14, 22.47], [3.41, 1.63, 22.47], [0.0, 0.0, 22.47], [3.41, 4.88, 22.47], [5.47, 4.88, 22.47], [1.35, 4.88, 22.47], [5.51, 8.15, 22.47], [1.31, 1.61, 22.47], [1.31, 8.15, 22.47], [5.51, 1.61, 22.47], [3.41, 6.49, 23.78], [3.41, 3.27, 23.78], [3.41, 0.0, 23.82], [0.0, 0.0, 24.53], [0.0, 3.27, 24.57], [0.0, 6.49, 24.57], [3.43, 3.24, 25.83], [3.41, 6.48, 25.87], [0.0, 8.13, 25.87], [0.01, 1.63, 25.85], [3.42, -0.01, 25.9], [0.01, 4.9, 25.88], [2.06, 4.85, 25.86], [4.78, 4.87, 25.88], [2.1, 8.14, 25.91], [4.74, 1.61, 25.9], [4.73, 8.13, 25.95], [2.11, 1.61, 25.9], [0.04, 6.57, 27.3], [6.85, 3.3, 27.19], [0.03, 9.77, 27.23], [3.43, -0.01, 28.0], [3.44, 3.24, 27.92], [3.38, 6.38, 27.96], [6.84, 3.2, 29.24], [0.09, 6.7, 29.41], [3.5, 8.08, 29.34], [3.42, 1.65, 29.25], [6.8, 0.11, 29.26], [3.41, 4.77, 29.16], [5.42, 4.77, 29.64], [1.44, 4.64, 29.57], [5.6, 8.36, 29.58], [1.32, 1.6, 29.37], [1.34, 8.51, 29.87], [5.52, 1.65, 29.29], [3.12, 5.56, 31.36], [3.38, 3.16, 30.65], [3.57, 0.33, 30.81], [3.4, 1.81, 53.08], [3.4, 6.69, 53.02], [5.23, 5.8, 53.17], [4.98, 2.7, 53.17], [1.69, 4.25, 51.39], [5.1, 4.25, 51.63], [0.22, 3.25, 51.45], [3.16, 5.26, 51.45], [3.4, 1.81, 49.88], [3.4, 6.69, 49.84], [5.35, 5.63, 49.89], [4.86, 2.87, 49.89], [1.69, 4.26, 48.23], [5.1, 4.25, 48.23], [0.23, 3.2, 48.23], [3.15, 5.31, 48.22], [3.39, 1.82, 46.57], [3.4, 6.69, 46.57], [5.35, 5.64, 46.57], [4.86, 2.87, 46.57], [1.69, 4.26, 44.91], [5.1, 4.25, 44.91], [0.23, 3.2, 44.91], [3.15, 5.31, 44.91], [3.39, 1.82, 43.25], [3.4, 6.69, 43.25], [5.35, 5.64, 43.25], [4.86, 2.87, 43.25], [1.69, 4.26, 41.6], [5.1, 4.25, 41.6], [0.23, 3.2, 41.6], [3.15, 5.31, 41.6], [3.39, 1.82, 39.94], [3.4, 6.69, 39.94], [5.35, 5.64, 39.94], [4.86, 2.87, 39.94], [1.69, 4.26, 38.28], [5.1, 4.25, 38.28], [0.23, 3.2, 38.28], [3.15, 5.31, 38.28], [3.39, 1.82, 36.62], [3.4, 6.69, 36.62], [5.35, 5.64, 36.62], [4.86, 2.87, 36.62], [1.73, 4.2, 34.9], [5.17, 4.26, 34.97], [0.25, 3.16, 34.96], [3.21, 5.22, 35.07], [3.43, 1.83, 33.51], [3.16, 6.56, 33.31], [5.24, 5.62, 33.27], [4.9, 2.85, 33.37], [5.11, 9.15, 31.9], [4.88, 4.2, 31.68], [0.12, 3.37, 31.54], [1.32, 5.13, 33.22], [-0.02, 6.69, 53.08], [-0.01, 1.81, 53.02], [1.81, 0.91, 53.17], [1.57, 7.58, 53.17], [5.1, 9.14, 51.39], [1.69, 9.13, 51.63], [3.63, 8.13, 51.45], [6.57, 0.37, 51.45], [-0.01, 6.69, 49.88], [-0.01, 1.81, 49.84], [1.94, 0.75, 49.89], [1.44, 7.75, 49.89], [5.1, 9.14, 48.23], [1.69, 9.13, 48.23], [3.64, 8.08, 48.23], [6.56, 0.43, 48.22], [-0.02, 6.7, 46.57], [-0.01, 1.81, 46.57], [1.93, 0.76, 46.57], [1.45, 7.75, 46.57], [5.1, 9.14, 44.91], [1.69, 9.13, 44.91], [3.64, 8.08, 44.91], [6.56, 0.43, 44.91], [-0.02, 6.7, 43.25], [-0.01, 1.81, 43.25], [1.93, 0.76, 43.25], [1.45, 7.75, 43.25], [5.1, 9.14, 41.6], [1.69, 9.13, 41.6], [3.64, 8.08, 41.6], [6.56, 0.43, 41.6], [-0.02, 6.7, 39.94], [-0.01, 1.81, 39.94], [1.93, 0.76, 39.94], [1.45, 7.75, 39.94], [5.1, 9.14, 38.28], [1.69, 9.13, 38.28], [3.64, 8.08, 38.28], [6.56, 0.43, 38.28], [-0.02, 6.7, 36.62], [-0.01, 1.81, 36.62], [1.93, 0.76, 36.62], [1.45, 7.75, 36.62], [5.04, 9.12, 34.9], [1.63, 9.14, 34.99], [3.57, 8.05, 34.97], [6.5, 0.43, 34.98], [6.76, 6.63, 33.24], [6.8, 1.83, 33.2], [1.92, 0.87, 33.47], [1.29, 7.83, 33.33], [1.61, 4.52, 31.49], [1.82, 9.27, 31.79], [3.68, 8.06, 32.02], [6.66, 0.35, 31.73]], "largest_force_eV_per_A": 0.07}, "notes_on_the_results": {"warnings": ["The slab of Bi₂MgO₆ carries a field, by which its levels are put 0.16 eV lower at the interface than in its middle. The values are less sure for that.", "In r²SCAN's narrower gaps the two crystals' bands overlap, so charge that passes between them may make the offsets too small.", "The joined cell has rearranged, moving an atom of O in Bi₂MgO₆ by 1.2 Å and an atom of O in CuInO₂ by 2.4 Å, and another search could end elsewhere.", "The crystals have begun to react or mix, and the values include that. These atoms have lost at least half of their shortest bonds to their own crystal, and are bonded to the other: 1 O of Bi₂MgO₆ (from Bi to Cu)."]}, "run_times": ["structure search with the learned potential PET-MAD and D3 (238 atoms): 664 s on 16 vCPUs (Intel Xeon).", "r²SCAN+rVV10 potentials and edges of a bulk crystal in our DFT code, 2 runs (4 to 18 atoms): 5 to 6 s each on 16 vCPUs (AMD EPYC).", "HSE06 band edges of a bulk crystal in our DFT code, 2 runs (4 to 18 atoms): 9 to 12 s each on 16 vCPUs (AMD EPYC).", "r²SCAN+rVV10 relaxation of a slab in our DFT code, 3 runs (112 to 238 atoms): 124 to 2,786 s each on 16 vCPUs (AMD EPYC, Intel Xeon).", "r²SCAN+rVV10 single point of a slab in our DFT code, 3 runs (112 to 238 atoms): 58 to 309 s each on 16 vCPUs (AMD EPYC)."]}